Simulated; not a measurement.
{"formula": "V6MnIn", "space_group": "Pm-3", "property": "orbital make-up of the electronic states", "method": {"name": "r²SCAN, with Löwdin's projections of the states", "program": "our DFT code", "known_error": "In our tests on 61 crystals, our DFT code and VASP agreed within 0.05 eV on a centre and 1 point on a share nine times in ten, but another choice of orbitals often changes a share by 10 to 60% of itself, and typically moves a centre by 0.1 eV, or by 0.3 for an early metal's d and 0.7 for a metal's p."}, "notes": ["Our DFT code projects the states on free atoms' orbitals, made orthogonal by Löwdin's method, and our own script averages over energy, so counts and shares are approximate.", "A shell's centre is the mean energy of the middle 80% of its filled states, over all its element's atoms, and its marks are the means around their 10% and 90% points. Its count includes its share of the bonds, so a formally empty shell has one too.", "Energies are from the Fermi level, and states are counted down to −12 eV, or −17 for V 3d, In 5s and In 5p. A shell may have gaps between its marks, so its centre is a mean and needn't be a level. Weight in a distant band can pull a mark far out, and the centre too.", "Densities of states are of both spins, and are converged to about 5%, except beside narrow peaks and in dips. Those at the Fermi level are averaged over about 0.1 eV, so beside a steep edge they take in its tail.", "The rest of the states lies in shells that aren't named, such as most elements' outer s, or in no orbital, as between the atoms. Most metals' empty p shells aren't projected on, so their neighbours' counts and shares take in part of that weight.", "These states are calculated without spin–orbit coupling, which would split In 5p.", "The remaining notes are on the crystal's structure and ground state.", "r²SCAN can give a metal moments that are too large, or that the real one lacks, and can choose the wrong order."], "structure": {"cell": {"a": 4.833}, "sites": [["V", "6f", 0.2363, 0, 0.5], ["Mn", "1a", 0, 0, 0], ["In", "1b", 0.5, 0.5, 0.5]], "relaxed_in": "r²SCAN", "starting_structure": "a guess, made by putting other elements into a known structure and scaling its cell"}, "values": {"filled_shells": {"V 3d": {"electrons_per_atom": 4.0, "centre_eV": -1.58, "lower_mark_eV": -3.4, "upper_mark_eV": -0.5}, "Mn 3d": {"electrons_per_atom": 5.7, "centre_eV": -2.67, "lower_mark_eV": -3.6, "upper_mark_eV": -1.0}, "In 5s": {"electrons_per_atom": 1.2, "centre_eV": -6.96, "lower_mark_eV": -8.1, "upper_mark_eV": -3.8}, "In 5p": {"electrons_per_atom": 2.8, "centre_eV": -3.03, "lower_mark_eV": -5.0, "upper_mark_eV": -1.2}}, "states_at_the_fermi_level_per_eV_per_atom": 0.6, "mean_states_per_eV_per_atom_in_ranges_from_the_fermi_level": {"−1.5 to 0 eV": 1.23, "−0.3 to 0 eV": 0.6, "0 to 0.3 eV": 0.9, "0 to 1.5 eV": 1.04}, "shares_at_the_fermi_level_percent": {"V 3d": 78, "Mn 3d": 12, "In 5p": 2, "the rest": 8}, "states_at_the_fermi_level_per_eV_per_atom_of_its_element": {"V 3d": 0.63, "Mn 3d": 0.58, "In 5s": 0.01, "In 5p": 0.082}}, "ground_state": {"method": "r²SCAN", "program": "our DFT code", "energy_above_hull_meV_per_atom": 95, "magnetic_order": "ferrimagnetic"}, "notes_on_the_results": {"notes": ["Within 1.5 eV of the Fermi level the density of states, per eV and atom and averaged over about 0.1 eV, is highest (1.66) at the lower end of that range. Within 1.5 eV of the Fermi level it is lowest (0.53) at −0.10 eV."]}, "run_times": {"this_property": ["Our DFT code, r²SCAN single point with density of states (8 atoms, 8×8×8 k-mesh, 14×14×14 k-mesh for the density of states, spin-polarised): 24 s on 16 vCPUs (AMD EPYC)."]}}